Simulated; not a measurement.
{"formula": "Ag2Ru2O7", "space_group": "Fd-3m", "property": "magnetocrystalline anisotropy and orbital moments", "method": {"name": "r²SCAN with spin–orbit coupling, by second variation with a local stand-in for r²SCAN's exchange–correlation kernel in the spins' response", "program": "dft", "known_error": "On 20 ferromagnetic metals in our tests, given their measured structures and orders, it had the measured easy direction for 15 and the anisotropy constant within a factor of two for 10, but another order can reverse its sign."}, "notes": ["These values belong to the calculated collinear order, which may well not be the real one, and another order would have others.", "The finest k-mesh has 1,944 points, with 144 empty bands and a smearing of 0.1 eV.", "In the calculated order, spins are opposed in half of the Ru–Ru pairs at 3.57 Å. The real crystal's pattern can be another.", "An element's sites are numbered as they come in the structure.", "The remaining notes are on the crystal's structure and ground state.", "Without a U, r²SCAN can turn an insulating oxide or halide with moments into a metal.", "r²SCAN can give a metal moments that are too large, or that the real one lacks, and can choose the wrong order."], "caution": "The crystal's structure or ground state is in some doubt; see the notes after the results.", "structure": {"origin_choice": 2, "cell": {"a": 10.085}, "sites": [["Ag", "16c", 0, 0, 0], ["Ru", "16d", 0.5, 0.5, 0.5], ["O", "8a", 0.125, 0.125, 0.125], ["O", "48f", 0.4311, 0.125, 0.125]], "relaxed_in": "r²SCAN", "starting_structure": "a guess, made by putting other elements into another crystal's structure, and relaxing or resizing it with learned potentials"}, "values": {"anisotropy_constant_MJ_per_m3": null}, "ground_state": {"method": "r²SCAN", "program": "dft", "energy_above_hull_meV_per_atom": 0, "magnetic_order": "ferrimagnetic"}, "notes_on_the_results": {"notes": ["None of the figures below is given as a value, since it is an oxide or a halide that comes out as a metal, which is often false and then spoils the anisotropy.", "Spin–orbit coupling is added to the collinear state by second variation. In r²SCAN the spin moments within atomic spheres are Ag −0.17; Ru 1.15 and −1.04; O1 −0.28; O2 0.12 and 0.05 μB. The net spin moment gives μ₀M = 0.15 T.", "The spins come out lying in the plane at right angles to [1 −1 1]. Along [1 −1 1] they cost 0.52 meV per magnetic atom more, so K = −1.29 MJ/m³, to within about 0.05 from the k-points and their smearing. The order has less symmetry than the crystal, and these directions are for one of its domains.", "Orbital moments within atomic spheres, in second variation, with the spins along [1 −1 1] and then along [110], and positive where parallel to the atom's spin: Ag 0.014 and 0.031; Ru −0.007 and −0.012; O1 0.003 and −0.002; O2 0.001 and 0.003 μB.", "The remaining notes are on the crystal's structure and ground state.", "In its magnetic order, a distortion strains the crystal by up to 0.4% and shifts atoms by up to 0.09 Å, which is averaged out in the structure that is given.", "The ground state leaves out spin–orbit coupling, which is strong on Ru, and can change or remove the moments, and with them the order and any gap."]}, "run_times": {"this_property": ["r²SCAN single point with force-theorem magnetic anisotropy, 2 runs (22 atoms, 243 k-points, spin-polarised): 68 s and 2.0 min (1,944-point k-mesh for the non-self-consistent bands) on 16 vCPUs.", "pymatgen, Ewald sums of magnetic dipoles: 1 s on 4 vCPUs (AMD EPYC).", "Together these used 50 vCPU-minutes."]}}